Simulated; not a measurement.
{"material": "I-42m Cu₂WS₄(001) on P4₂/nmc HfO₂(100)", "family": "junctions of semiconductors and insulators", "design": {"substrate": "HfO2 P4_2/nmc", "film": "Cu2WS4", "fit": 1}, "method": "One abrupt interface between two stoichiometric slabs in vacuum, at 0 K, with the film strained to the substrate. Indices are on the axes of each space group's standard setting. Each crystal was relaxed beforehand in r²SCAN+rVV10 in VASP. The learned potential PET-MAD ranked its faces and endings, and with D3 chose the arrangement, and but for magnetic metals and some other magnets set the film's thinning and inner displacements and each slab's far face, which DFT holds as they are. r²SCAN+rVV10 in our DFT code (PAW, 480 eV, dipole correction) relaxed up to 6 Å on each side of the interface, and the same atoms of each slab alone, for up to three pairs of endings. The values are those of the pair with the highest work of separation less the cost of its two cuts, which is the potential's less what the bare slabs gain in DFT. Band edges are those of the unstrained bulk crystals in HSE06, plus any spin–orbit shift from r²SCAN in VASP, lined up by the atoms' potentials in each slab's middle, and followed to the interface along any field there.", "check_against_measurements": {"summary": "The valence offsets were compared with published measurements on 103 pairs, whatever face was measured, and the conduction offsets on 40, many of them derived from measured gaps. They were 0.91 and 0.93 eV off (root mean square). Half of the valence offsets were within 0.38 eV, but 19 missed by over 1 eV, and the worst by 3.9 eV. Sorted afterwards, those with a face that is said to be made neutral by a partly filled plane, or with a warning of a field, did no better than predicting no change, and those with a gap of over 6 eV were about 1.2 eV off. The work and the dipole are unchecked. About a fifth of the library was added after this comparison: most of its magnets, ordered alloys and semimetals, every crystal of over 24 atoms, and those with Pr, Nd or a noble gas.", "properties": {"valence offset": {"bar": "missed, with a mean error in a change of 0.92 eV, against a bar of 0.35 and 1.76 for predicting no change", "least_change_taken_as_resolved": "0.95 eV"}, "conduction offset": {"bar": "missed, with a mean error in a change of 0.70 eV, against a bar of 0.35 and 1.42 for predicting no change", "least_change_taken_as_resolved": "0.95 eV"}}}, "known_limit": "Our DFT code often warns that a k-mesh, which is shifted off Γ, lacks the crystal's symmetry. For 107 bulk crystals with that warning, the HSE06 gaps were within 0.1 eV of VASP's. Its effect on the slabs is untested.", "warnings": ["Nothing tests how far the two crystals would react in time, or whether this interface could be grown. Other faces, endings or oxygen contents can give very different values."], "substrate": {"formula": "HfO2", "space_group": "P4_2/nmc", "lattice_lengths_A": [3.564, 3.564, 5.152], "face": "(100)", "cells_in_the_ending": 1, "outer_planes_before_relaxing": "HfO₂, HfO₂ at 1.8 Å", "on_the_relaxed_bare_face": "each element's outermost atom lies at a depth of 0.0 Å for O and 0.3 Å for Hf", "hse06_gap_eV": 6.3, "r2scan_rvv10_gap_without_spin_orbit_coupling_eV": 5.16, "spin_orbit_coupling_included": true, "bare_ionisation_energy_eV": 7.18, "bare_electron_affinity_eV": 0.88}, "film": {"formula": "Cu2WS4", "space_group": "I-42m", "lattice_lengths_A": [5.397, 5.397, 10.104], "face": "(001)", "cells_in_the_ending": 1, "outer_planes_before_relaxing": "S₂, Cu₂W at 1.3 Å, S₂ at 2.6 Å", "on_the_relaxed_bare_face": "each element's outermost atom lies at a depth of 0.0 Å for S, 1.3 Å for W and 1.3 Å for Cu", "note": "The lattice lengths are the unstrained crystal's, and the bare levels the strained film's.", "hse06_gap_eV": 2.3, "r2scan_rvv10_gap_without_spin_orbit_coupling_eV": 1.61, "spin_orbit_coupling_included": true, "bare_ionisation_energy_eV": 6.36, "bare_electron_affinity_eV": 4.05}, "fit": "2 cells of Cu₂WS₄(001) on 3 of HfO₂(100), with [010] along [001], in 55.1 Å² and 155 atoms; the film is strained by −0.9% and −4.5% in the plane and +3.7% along its normal", "values": {"valence_offset_eV": 0.58, "conduction_offset_eV": -3.42, "work_of_separation_J_per_m2": 0.44, "shortest_distance_across_A": 2.93, "interface_dipole_eV": -0.24, "alignment": "straddling (type I), with the lower conduction edge in Cu₂WS₄ and the higher valence edge in Cu₂WS₄"}, "standard_errors": {}, "definitions": {"valence_offset_eV": "The film's valence edge less the substrate's.", "conduction_offset_eV": "The film's conduction edge less the substrate's.", "work_of_separation_J_per_m2": "The energy to part the interface into two relaxed slabs, with the film still strained.", "shortest_distance_across_A": "The shortest distance between an atom of the substrate and one of the film.", "interface_dipole_eV": "How far joining raises the film's levels against the substrate's, from where a common vacuum level puts them."}, "search": ["the learned potential PET-MAD, with D3's dispersion, relaxed 32 placings, and has a work of separation of 0.53 J/m² for this one", "HfO₂ ends, before relaxing and in one cell of its face, in HfO₂, HfO₂ at 1.8 Å", "Cu₂WS₄ ends, before relaxing and in one cell of its face, in S₂, Cu₂W at 1.3 Å, S₂ at 2.6 Å"], "other_endings": [], "bonding": "shortest distance across 2.93 Å (S–Hf, the film's atom first); contacts within 1.17 times their covalent radii and 0.7 Å of both atoms' shortest: S–Hf 3.6 per nm² at 2.93–3.09 Å", "structure": {"cell_A": [[0.0, 5.152, 0.0], [-10.693, 0.0, 0.0], [0.0, 0.0, 53.76]], "symbols": "Hf O O Hf O O Hf O O Hf O O Hf O O Hf O O Hf O O Hf O O Hf O O Hf O O Hf O O Hf O O Hf O O Hf O O Hf O O Hf O O Hf O O Hf O O Hf O O Hf O O Hf O O Hf O O Hf O O Hf O O Hf O O Hf O O Hf O O Hf O O Hf O O Hf O O Hf O O Hf O O Hf O O S S Cu Cu W S S S S Cu Cu W S S S S Cu Cu W S S S S Cu Cu W S S S S Cu Cu W S S S S Cu Cu W S S S S Cu Cu W S S S S Cu Cu W S S", "substrate_atoms": 99, "positions_from_the_learned_potential_A": [[-7.13, 2.05, 7.64], [-5.35, 0.91, 7.3], [-5.35, 3.34, 7.36], [-5.35, 4.68, 8.9], [-7.13, 0.69, 9.15], [-7.13, 3.31, 9.2], [-7.13, 2.52, 11.13], [-5.35, 1.57, 11.12], [-5.35, 4.14, 10.96], [-5.35, 0.0, 12.8], [-7.13, 1.04, 12.8], [-7.13, 3.61, 12.8], [-7.13, 2.58, 14.58], [-5.35, 1.54, 14.58], [-5.35, 4.11, 14.58], [-5.35, 0.0, 16.37], [-7.13, 1.04, 16.37], [-7.13, 3.61, 16.37], [-7.13, 2.58, 18.15], [-5.35, 1.54, 18.15], [-5.35, 4.11, 18.15], [-5.35, 0.0, 19.93], [-7.13, 1.04, 19.93], [-7.13, 3.61, 19.93], [-7.13, 2.54, 21.63], [-5.35, 1.58, 21.61], [-5.36, 4.15, 21.75], [-5.35, 4.78, 23.78], [-7.14, 0.79, 23.56], [-7.13, 3.4, 23.54], [-7.11, 2.16, 25.13], [-5.34, 1.03, 25.33], [-5.31, 3.48, 25.33], [-3.56, 2.05, 7.64], [-1.78, 0.91, 7.3], [-1.78, 3.34, 7.36], [-1.78, 4.68, 8.9], [-3.56, 0.69, 9.15], [-3.57, 3.31, 9.2], [-3.56, 2.52, 11.13], [-1.78, 1.57, 11.12], [-1.78, 4.14, 10.96], [-1.78, 0.0, 12.8], [-3.56, 1.04, 12.8], [-3.56, 3.61, 12.8], [-3.56, 2.58, 14.58], [-1.78, 1.54, 14.58], [-1.78, 4.11, 14.58], [-1.78, 0.0, 16.37], [-3.56, 1.04, 16.37], [-3.56, 3.61, 16.37], [-3.56, 2.58, 18.15], [-1.78, 1.54, 18.15], [-1.78, 4.11, 18.15], [-1.78, 0.0, 19.93], [-3.56, 1.04, 19.93], [-3.56, 3.61, 19.93], [-3.57, 2.52, 21.62], [-1.78, 1.59, 21.61], [-1.76, 4.15, 21.75], [-1.78, 4.78, 23.79], [-3.56, 0.8, 23.51], [-3.56, 3.41, 23.49], [-3.56, 2.15, 25.06], [-1.8, 1.02, 25.36], [-1.81, 3.47, 25.33], [-0.0, 2.05, 7.64], [-8.91, 0.91, 7.3], [-8.91, 3.34, 7.36], [-8.91, 4.68, 8.9], [-10.69, 0.69, 9.15], [-0.0, 3.31, 9.2], [-10.69, 2.52, 11.13], [-8.91, 1.57, 11.12], [-8.91, 4.14, 10.96], [-8.91, 0.0, 12.8], [0.0, 1.04, 12.8], [0.0, 3.61, 12.8], [0.0, 2.58, 14.58], [-8.91, 1.54, 14.58], [-8.91, 4.11, 14.58], [-8.91, 0.0, 16.37], [0.0, 1.04, 16.37], [0.0, 3.61, 16.37], [0.0, 2.58, 18.15], [-8.91, 1.54, 18.15], [-8.91, 4.11, 18.15], [-8.91, 0.0, 19.93], [0.0, 1.04, 19.93], [0.0, 3.61, 19.93], [-10.69, 2.55, 21.63], [-8.91, 1.59, 21.6], [-8.91, 4.16, 21.77], [-8.91, 4.78, 23.82], [-10.68, 0.79, 23.58], [-10.69, 3.39, 23.54], [-0.0, 2.15, 25.15], [-8.9, 1.03, 25.41], [-8.91, 3.47, 25.37], [-6.27, 4.89, 46.46], [-8.86, 2.39, 46.46], [-7.57, 1.07, 45.13], [-10.24, 3.64, 45.12], [-7.57, 3.64, 45.14], [-6.28, 2.4, 43.81], [-8.86, 4.89, 43.81], [-8.95, 2.32, 41.18], [-6.18, 4.98, 41.19], [-10.24, 3.65, 39.86], [-7.57, 1.07, 39.85], [-10.24, 1.07, 39.85], [-8.95, 4.97, 38.53], [-6.19, 2.32, 38.53], [-6.28, 4.89, 35.94], [-8.86, 2.4, 35.95], [-7.57, 1.07, 34.62], [-10.24, 3.64, 34.62], [-7.57, 3.65, 34.61], [-6.28, 2.4, 33.29], [-8.86, 4.89, 33.29], [-9.03, 2.26, 30.83], [-6.06, 5.01, 30.69], [-10.24, 3.59, 29.45], [-7.58, 1.07, 29.53], [-10.23, 1.01, 29.43], [-8.89, 4.91, 28.2], [-6.39, 2.37, 28.08], [-0.93, 4.89, 46.46], [-3.51, 2.39, 46.46], [-2.22, 1.07, 45.13], [-4.89, 3.64, 45.12], [-2.22, 3.64, 45.14], [-0.93, 2.4, 43.81], [-3.51, 4.89, 43.81], [-3.61, 2.32, 41.18], [-0.84, 4.98, 41.19], [-4.9, 3.65, 39.86], [-2.22, 1.07, 39.85], [-4.89, 1.07, 39.85], [-3.6, 4.97, 38.53], [-0.84, 2.32, 38.53], [-0.93, 4.89, 35.94], [-3.51, 2.4, 35.95], [-2.22, 1.07, 34.62], [-4.89, 3.64, 34.62], [-2.22, 3.65, 34.61], [-0.93, 2.4, 33.29], [-3.51, 4.89, 33.29], [-3.56, 2.4, 30.48], [-0.97, 4.94, 30.62], [-4.91, 3.71, 29.2], [-2.22, 1.06, 29.16], [-4.92, 1.13, 29.27], [-3.69, 5.07, 27.84], [-0.7, 2.3, 27.97]], "relaxed_positions_A": [[-7.13, 2.05, 7.64], [-5.35, 0.91, 7.3], [-5.35, 3.34, 7.36], [-5.35, 4.68, 8.9], [-7.13, 0.69, 9.15], [-7.13, 3.31, 9.2], [-7.13, 2.52, 11.13], [-5.35, 1.57, 11.12], [-5.35, 4.14, 10.96], [-5.35, 0.0, 12.8], [-7.13, 1.04, 12.8], [-7.13, 3.61, 12.8], [-7.13, 2.58, 14.58], [-5.35, 1.54, 14.58], [-5.35, 4.11, 14.58], [-5.35, 0.0, 16.37], [-7.13, 1.04, 16.37], [-7.13, 3.61, 16.37], [-7.13, 2.58, 18.15], [-5.35, 1.54, 18.15], [-5.35, 4.11, 18.15], [-5.35, 0.0, 19.93], [-7.13, 1.04, 19.93], [-7.13, 3.61, 19.93], [-7.13, 2.53, 21.62], [-5.35, 1.56, 21.62], [-5.36, 4.13, 21.75], [-5.35, 4.74, 23.77], [-7.14, 0.75, 23.56], [-7.13, 3.37, 23.54], [-7.12, 2.11, 25.1], [-5.34, 0.98, 25.35], [-5.32, 3.43, 25.34], [-3.56, 2.05, 7.64], [-1.78, 0.91, 7.3], [-1.78, 3.34, 7.36], [-1.78, 4.68, 8.9], [-3.56, 0.69, 9.15], [-3.57, 3.31, 9.2], [-3.56, 2.52, 11.13], [-1.78, 1.57, 11.12], [-1.78, 4.14, 10.96], [-1.78, 0.0, 12.8], [-3.56, 1.04, 12.8], [-3.56, 3.61, 12.8], [-3.56, 2.58, 14.58], [-1.78, 1.54, 14.58], [-1.78, 4.11, 14.58], [-1.78, 0.0, 16.37], [-3.56, 1.04, 16.37], [-3.56, 3.61, 16.37], [-3.56, 2.58, 18.15], [-1.78, 1.54, 18.15], [-1.78, 4.11, 18.15], [-1.78, 0.0, 19.93], [-3.56, 1.04, 19.93], [-3.56, 3.61, 19.93], [-3.56, 2.51, 21.61], [-1.78, 1.56, 21.62], [-1.77, 4.13, 21.76], [-1.78, 4.74, 23.78], [-3.56, 0.76, 23.52], [-3.57, 3.38, 23.5], [-3.57, 2.11, 25.05], [-1.8, 0.97, 25.38], [-1.82, 3.42, 25.34], [-0.0, 2.05, 7.64], [-8.91, 0.91, 7.3], [-8.91, 3.34, 7.36], [-8.91, 4.68, 8.9], [-10.69, 0.69, 9.15], [-0.0, 3.31, 9.2], [-10.69, 2.52, 11.13], [-8.91, 1.57, 11.12], [-8.91, 4.14, 10.96], [-8.91, 0.0, 12.8], [0.0, 1.04, 12.8], [0.0, 3.61, 12.8], [0.0, 2.58, 14.58], [-8.91, 1.54, 14.58], [-8.91, 4.11, 14.58], [-8.91, 0.0, 16.37], [0.0, 1.04, 16.37], [0.0, 3.61, 16.37], [0.0, 2.58, 18.15], [-8.91, 1.54, 18.15], [-8.91, 4.11, 18.15], [-8.91, 0.0, 19.93], [0.0, 1.04, 19.93], [0.0, 3.61, 19.93], [-10.69, 2.53, 21.62], [-8.91, 1.57, 21.62], [-8.91, 4.14, 21.77], [-8.91, 4.73, 23.81], [-10.68, 0.75, 23.58], [-10.69, 3.36, 23.55], [-0.01, 2.11, 25.12], [-8.9, 0.98, 25.42], [-8.91, 3.42, 25.38], [-6.27, 4.89, 46.37], [-8.86, 2.39, 46.37], [-7.57, 1.06, 45.04], [-10.24, 3.63, 45.03], [-7.56, 3.64, 45.05], [-6.28, 2.39, 43.71], [-8.85, 4.88, 43.71], [-8.95, 2.31, 41.09], [-6.18, 4.97, 41.09], [-10.24, 3.64, 39.76], [-7.57, 1.06, 39.76], [-10.24, 1.06, 39.76], [-8.95, 4.96, 38.44], [-6.18, 2.31, 38.43], [-6.28, 4.89, 35.85], [-8.85, 2.4, 35.85], [-7.57, 1.06, 34.53], [-10.24, 3.64, 34.52], [-7.57, 3.64, 34.52], [-6.27, 2.39, 33.2], [-8.86, 4.89, 33.2], [-9.01, 2.27, 30.78], [-6.08, 5.0, 30.69], [-10.22, 3.59, 29.39], [-7.57, 1.06, 29.5], [-10.23, 1.02, 29.38], [-8.89, 4.92, 28.13], [-6.34, 2.37, 28.08], [-0.93, 4.89, 46.37], [-3.51, 2.39, 46.37], [-2.22, 1.06, 45.04], [-4.89, 3.63, 45.03], [-2.22, 3.64, 45.05], [-0.93, 2.39, 43.71], [-3.51, 4.88, 43.71], [-3.6, 2.31, 41.09], [-0.83, 4.97, 41.09], [-4.9, 3.64, 39.76], [-2.22, 1.06, 39.76], [-4.89, 1.06, 39.76], [-3.6, 4.96, 38.44], [-0.84, 2.31, 38.43], [-0.93, 4.89, 35.85], [-3.51, 2.4, 35.85], [-2.22, 1.06, 34.53], [-4.89, 3.64, 34.52], [-2.22, 3.64, 34.52], [-0.93, 2.39, 33.2], [-3.51, 4.89, 33.2], [-3.54, 2.38, 30.5], [-0.94, 4.93, 30.59], [-4.9, 3.7, 29.23], [-2.22, 1.06, 29.14], [-4.91, 1.12, 29.27], [-3.69, 5.05, 27.85], [-0.71, 2.3, 27.95]], "largest_force_eV_per_A": 0.048}, "notes_on_the_results": {"warnings": ["In the slab of Cu₂WS₄, the elements' potentials have shifted from the bulk's by amounts that differ by 0.36 eV, and their mean places its edges."]}, "run_times": ["structure search with the learned potential PET-MAD and D3 (155 atoms): 271 s on 16 vCPUs (Intel Xeon).", "r²SCAN+rVV10 potentials and edges of a bulk crystal in our DFT code, 2 runs (6 to 7 atoms): 4 to 9 s each on 16 vCPUs (AMD EPYC).", "HSE06 band edges of a bulk crystal in our DFT code, 2 runs (6 to 7 atoms): 7 to 12 s each on 16 vCPUs (AMD EPYC).", "r²SCAN+rVV10 relaxation of a slab in our DFT code, 3 runs (56 to 155 atoms): 88 to 864 s each on 16 vCPUs (Intel Xeon).", "r²SCAN+rVV10 single point of a slab in our DFT code, 3 runs (56 to 155 atoms): 53 to 250 s each on 16 vCPUs (Intel Xeon)."]}